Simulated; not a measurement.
{"material": "P-3m1 CaMg₂As₂(0001) on P6₃/mmc MoSe₂(0001)", "family": "junctions of semiconductors and insulators", "design": {"substrate": "MoSe2", "film": "CaMg2As2", "fit": 1}, "method": "One abrupt interface between two stoichiometric slabs in vacuum, at 0 K, with the film strained to the substrate. Indices are on the axes of each space group's standard setting. Each crystal was relaxed beforehand in r²SCAN+rVV10 in VASP. The learned potential PET-MAD ranked its faces and endings, and with D3 chose the arrangement, and but for magnetic metals and some other magnets set the film's thinning and inner displacements and each slab's far face, which DFT holds as they are. r²SCAN+rVV10 in our DFT code (PAW, 480 eV, dipole correction) relaxed up to 6 Å on each side of the interface, and the same atoms of each slab alone, for up to three pairs of endings. The values are those of the pair with the highest work of separation less the cost of its two cuts, which is the potential's less what the bare slabs gain in DFT. Band edges are those of the unstrained bulk crystals in HSE06, plus any spin–orbit shift from r²SCAN in VASP, lined up by the atoms' potentials in each slab's middle, and followed to the interface along any field there.", "check_against_measurements": {"summary": "The valence offsets were compared with published measurements on 103 pairs, whatever face was measured, and the conduction offsets on 40, many of them derived from measured gaps. They were 0.91 and 0.93 eV off (root mean square). Half of the valence offsets were within 0.38 eV, but 19 missed by over 1 eV, and the worst by 3.9 eV. Sorted afterwards, those with a face that is said to be made neutral by a partly filled plane, or with a warning of a field, did no better than predicting no change, and those with a gap of over 6 eV were about 1.2 eV off. The work and the dipole are unchecked. About a fifth of the library was added after this comparison: most of its magnets, ordered alloys and semimetals, every crystal of over 24 atoms, and those with Pr, Nd or a noble gas.", "properties": {"valence offset": {"bar": "missed, with a mean error in a change of 0.92 eV, against a bar of 0.35 and 1.76 for predicting no change", "least_change_taken_as_resolved": "0.95 eV"}, "conduction offset": {"bar": "missed, with a mean error in a change of 0.70 eV, against a bar of 0.35 and 1.42 for predicting no change", "least_change_taken_as_resolved": "0.95 eV"}}}, "warnings": ["Nothing tests how far the two crystals would react in time, or whether this interface could be grown. Other faces, endings or oxygen contents can give very different values."], "substrate": {"formula": "MoSe2", "space_group": "P6_3/mmc", "lattice_lengths_A": [3.31, 3.31, 13.126], "face": "(0001)", "cells_in_the_ending": 1, "outer_planes_before_relaxing": "Se, Mo at 1.7 Å", "on_the_relaxed_bare_face": "each element's outermost atom lies at a depth of 0.0 Å for Se and 1.7 Å for Mo", "hse06_gap_eV": 1.4, "r2scan_rvv10_gap_without_spin_orbit_coupling_eV": 1.0, "spin_orbit_coupling_included": true, "bare_ionisation_energy_eV": 5.4, "bare_electron_affinity_eV": 4.0}, "film": {"formula": "CaMg2As2", "space_group": "P-3m1", "lattice_lengths_A": [4.335, 4.335, 7.099], "face": "(0001)", "cells_in_the_ending": 1, "outer_planes_before_relaxing": "Mg, As at 0.8 Å, Ca at 2.6 Å", "on_the_relaxed_bare_face": "each element's outermost atom lies at a depth of 0.0 Å for Mg, 0.6 Å for As and 2.4 Å for Ca", "note": "The lattice lengths are the unstrained crystal's, and the bare levels the strained film's.", "hse06_gap_eV": 1.84, "r2scan_rvv10_gap_without_spin_orbit_coupling_eV": 1.64, "spin_orbit_coupling_included": true, "bare_ionisation_energy_eV": 4.05, "bare_electron_affinity_eV": 2.21}, "fit": "4 cells of CaMg₂As₂(0001) on 7 of MoSe₂(0001), with [2-1-10] along [5-4-10], in 66.4 Å² and 144 atoms; the film is strained by +1.0% and +1.0% in the plane and −0.5% along its normal", "values": {"valence_offset_eV": 0.99, "conduction_offset_eV": 1.43, "work_of_separation_J_per_m2": 0.42, "shortest_distance_across_A": 2.93, "interface_dipole_eV": -0.35, "alignment": "staggered (type II), with the lower conduction edge in MoSe₂ and the higher valence edge in CaMg₂As₂"}, "standard_errors": {}, "definitions": {"valence_offset_eV": "The film's valence edge less the substrate's.", "conduction_offset_eV": "The film's conduction edge less the substrate's.", "work_of_separation_J_per_m2": "The energy to part the interface into two relaxed slabs, with the film still strained.", "shortest_distance_across_A": "The shortest distance between an atom of the substrate and one of the film.", "interface_dipole_eV": "How far joining raises the film's levels against the substrate's, from where a common vacuum level puts them."}, "search": ["the learned potential PET-MAD, with D3's dispersion, relaxed 32 placings, and has a work of separation of 0.58 J/m² for this one", "MoSe₂ ends, before relaxing and in one cell of its face, in Se, Mo at 1.7 Å", "CaMg₂As₂ ends, before relaxing and in one cell of its face, in Mg, As at 0.8 Å, Ca at 2.6 Å"], "other_endings": [], "bonding": "shortest distance across 2.93 Å (Mg–Se, the film's atom first); contacts within 1.17 times their covalent radii and 0.7 Å of both atoms' shortest: Mg–Se 4.5 per nm² at 2.93–2.97 Å", "structure": {"cell_A": [[-1.655, 8.6, 0.0], [-6.62, -5.733, 0.0], [0.0, 0.0, 60.48]], "symbols": "Se Mo Se Se Mo Se Se Mo Se Se Mo Se Se Mo Se Se Mo Se Se Mo Se Se Mo Se Se Mo Se Se Mo Se Se Mo Se Se Mo Se Se Mo Se Se Mo Se Se Mo Se Se Mo Se Se Mo Se Se Mo Se Se Mo Se Se Mo Se Se Mo Se Se Mo Se Se Mo Se Se Mo Se Se Mo Se Se Mo Se Se Mo Se Se Mo Se Mg As Ca As Mg Mg As Ca As Mg Mg As Ca As Mg Mg As Ca As Mg Mg As Ca As Mg Mg As Ca As Mg Mg As Ca As Mg Mg As Ca As Mg Mg As Ca As Mg Mg As Ca As Mg Mg As Ca As Mg Mg As Ca As Mg", "substrate_atoms": 84, "positions_from_the_learned_potential_A": [[-3.31, -1.91, 7.85], [-4.96, -0.96, 9.5], [-3.31, -1.91, 11.15], [-4.96, -0.96, 14.44], [-3.31, -1.91, 16.1], [-4.96, -0.96, 17.76], [-3.31, -1.91, 21.0], [-4.96, -0.96, 22.66], [-3.31, -1.91, 24.32], [-4.96, -0.95, 27.53], [-3.3, -1.9, 29.18], [-4.96, -0.95, 30.81], [-4.96, 0.96, 7.85], [-6.62, 1.91, 9.5], [-4.96, 0.95, 11.15], [-6.62, 1.91, 14.44], [-4.96, 0.96, 16.1], [-6.62, 1.91, 17.76], [-4.96, 0.96, 21.0], [-6.62, 1.91, 22.66], [-4.96, 0.96, 24.32], [-6.63, 1.92, 27.54], [-4.96, 0.96, 29.18], [-6.62, 1.89, 30.84], [-1.65, 0.96, 7.85], [-3.31, 1.91, 9.5], [-1.65, 0.95, 11.15], [-3.31, 1.91, 14.44], [-1.66, 0.96, 16.1], [-3.31, 1.91, 17.76], [-1.66, 0.96, 21.0], [-3.31, 1.91, 22.66], [-1.66, 0.96, 24.32], [-3.3, 1.92, 27.54], [-1.65, 0.98, 29.21], [-3.32, 1.92, 30.85], [-3.31, 3.82, 7.85], [-4.96, 4.78, 9.5], [-3.31, 3.82, 11.15], [-4.96, 4.78, 14.44], [-3.31, 3.82, 16.1], [-4.96, 4.78, 17.76], [-3.31, 3.82, 21.0], [-4.96, 4.78, 22.66], [-3.31, 3.82, 24.32], [-4.96, 4.78, 27.54], [-3.31, 3.83, 29.19], [-4.95, 4.81, 30.85], [-6.62, 3.82, 7.85], [-6.62, -3.82, 9.5], [-6.62, 3.82, 11.15], [-6.62, -3.82, 14.44], [-6.62, 3.82, 16.1], [-6.62, -3.82, 17.76], [-6.62, 3.82, 21.0], [-6.62, -3.82, 22.66], [-6.62, 3.82, 24.32], [-6.61, -3.82, 27.55], [-6.6, 3.83, 29.21], [-6.59, -3.8, 30.84], [-6.62, -1.91, 7.85], [-1.65, 4.78, 9.5], [-6.62, -1.91, 11.15], [-1.66, 4.78, 14.44], [-6.62, -1.91, 16.1], [-1.66, 4.78, 17.76], [-6.62, -1.91, 21.0], [-1.66, 4.78, 22.66], [-6.62, -1.91, 24.32], [-1.66, 4.79, 27.54], [-6.62, -1.9, 29.18], [-1.64, 4.77, 30.85], [-1.65, 6.69, 7.85], [-1.65, -0.96, 9.5], [-1.65, 6.69, 11.15], [-1.66, -0.96, 14.44], [-1.66, 6.69, 16.1], [-1.66, -0.96, 17.76], [-1.66, 6.69, 21.0], [-1.66, -0.96, 22.66], [-1.66, 6.69, 24.32], [-1.64, -0.93, 27.55], [-1.66, 6.69, 29.21], [-1.67, -0.93, 30.84], [-2.41, 6.28, 52.63], [-2.41, -0.41, 52.04], [-3.23, -2.8, 50.21], [-2.41, 6.28, 48.48], [-2.41, -0.41, 47.67], [-2.41, 6.28, 45.77], [-2.41, -0.41, 44.96], [-3.24, -2.8, 43.19], [-2.41, 6.28, 41.42], [-2.41, -0.41, 40.61], [-2.41, 6.28, 38.71], [-2.41, -0.41, 37.93], [-3.24, -2.79, 36.14], [-2.41, 6.27, 34.44], [-2.39, -0.43, 33.65], [-1.58, 1.98, 52.63], [-3.24, 3.89, 52.04], [-4.06, 1.5, 50.21], [-1.58, 1.98, 48.48], [-3.24, 3.89, 47.67], [-1.58, 1.98, 45.77], [-3.24, 3.89, 44.96], [-4.06, 1.5, 43.19], [-1.58, 1.98, 41.42], [-3.24, 3.89, 40.61], [-1.58, 1.98, 38.71], [-3.24, 3.89, 37.93], [-4.07, 1.49, 36.14], [-1.6, 1.97, 34.43], [-3.24, 3.89, 33.67], [-5.72, 3.42, 52.63], [-5.72, -3.28, 52.04], [-6.54, -5.66, 50.21], [-5.72, 3.41, 48.48], [-5.72, -3.28, 47.67], [-5.72, 3.41, 45.77], [-5.72, -3.28, 44.96], [-6.55, -5.67, 43.19], [-5.72, 3.41, 41.42], [-5.72, -3.28, 40.61], [-5.72, 3.41, 38.71], [-5.72, -3.28, 37.93], [-6.55, -5.67, 36.15], [-5.72, 3.42, 34.43], [-5.75, -3.29, 33.65], [-4.89, -0.88, 52.63], [-6.55, 1.02, 52.04], [-7.37, -1.36, 50.21], [-4.89, -0.89, 48.48], [-6.55, 1.02, 47.67], [-4.89, -0.89, 45.77], [-6.55, 1.02, 44.96], [-7.37, -1.37, 43.19], [-4.89, -0.89, 41.42], [-6.55, 1.02, 40.61], [-4.89, -0.89, 38.71], [-6.55, 1.02, 37.93], [-7.37, -1.37, 36.14], [-4.9, -0.89, 34.42], [-6.56, 1.05, 33.65]], "relaxed_positions_A": [[-3.31, -1.91, 7.85], [-4.96, -0.96, 9.5], [-3.31, -1.91, 11.15], [-4.96, -0.96, 14.44], [-3.31, -1.91, 16.1], [-4.96, -0.96, 17.76], [-3.31, -1.91, 21.0], [-4.96, -0.96, 22.66], [-3.31, -1.91, 24.32], [-4.96, -0.94, 27.51], [-3.31, -1.89, 29.18], [-4.96, -0.95, 30.82], [-4.96, 0.96, 7.85], [-6.62, 1.91, 9.5], [-4.96, 0.95, 11.15], [-6.62, 1.91, 14.44], [-4.96, 0.96, 16.1], [-6.62, 1.91, 17.76], [-4.96, 0.96, 21.0], [-6.62, 1.91, 22.66], [-4.96, 0.96, 24.32], [-6.62, 1.92, 27.55], [-4.96, 0.95, 29.18], [-6.61, 1.9, 30.86], [-1.65, 0.96, 7.85], [-3.31, 1.91, 9.5], [-1.65, 0.95, 11.15], [-3.31, 1.91, 14.44], [-1.66, 0.96, 16.1], [-3.31, 1.91, 17.76], [-1.66, 0.96, 21.0], [-3.31, 1.91, 22.66], [-1.66, 0.96, 24.32], [-3.3, 1.92, 27.54], [-1.65, 0.98, 29.21], [-3.32, 1.92, 30.86], [-3.31, 3.82, 7.85], [-4.96, 4.78, 9.5], [-3.31, 3.82, 11.15], [-4.96, 4.78, 14.44], [-3.31, 3.82, 16.1], [-4.96, 4.78, 17.76], [-3.31, 3.82, 21.0], [-4.96, 4.78, 22.66], [-3.31, 3.82, 24.32], [-4.96, 4.78, 27.54], [-3.3, 3.83, 29.2], [-4.95, 4.81, 30.86], [-6.62, 3.82, 7.85], [-6.62, -3.82, 9.5], [-6.62, 3.82, 11.15], [-6.62, -3.82, 14.44], [-6.62, 3.82, 16.1], [-6.62, -3.82, 17.76], [-6.62, 3.82, 21.0], [-6.62, -3.82, 22.66], [-6.62, 3.82, 24.32], [-6.6, -3.82, 27.55], [-6.6, 3.83, 29.21], [-6.59, -3.8, 30.86], [-6.62, -1.91, 7.85], [-1.65, 4.78, 9.5], [-6.62, -1.91, 11.15], [-1.66, 4.78, 14.44], [-6.62, -1.91, 16.1], [-1.66, 4.78, 17.76], [-6.62, -1.91, 21.0], [-1.66, 4.78, 22.66], [-6.62, -1.91, 24.32], [-1.65, 4.79, 27.54], [-6.6, -1.9, 29.18], [-1.64, 4.78, 30.86], [-1.65, 6.69, 7.85], [-1.65, -0.96, 9.5], [-1.65, 6.69, 11.15], [-1.66, -0.96, 14.44], [-1.66, 6.69, 16.1], [-1.66, -0.96, 17.76], [-1.66, 6.69, 21.0], [-1.66, -0.96, 22.66], [-1.66, 6.69, 24.32], [-1.64, -0.93, 27.55], [-1.66, 6.69, 29.21], [-1.67, -0.93, 30.86], [-2.42, 6.28, 52.67], [-2.41, -0.41, 52.08], [-3.24, -2.8, 50.25], [-2.41, 6.27, 48.52], [-2.41, -0.41, 47.71], [-2.41, 6.28, 45.81], [-2.41, -0.41, 45.0], [-3.24, -2.8, 43.23], [-2.41, 6.28, 41.46], [-2.41, -0.41, 40.65], [-2.41, 6.28, 38.75], [-2.42, -0.41, 37.94], [-3.24, -2.8, 36.17], [-2.4, 6.26, 34.39], [-2.39, -0.44, 33.67], [-1.59, 1.98, 52.67], [-3.24, 3.89, 52.08], [-4.06, 1.5, 50.25], [-1.59, 1.98, 48.52], [-3.24, 3.89, 47.71], [-1.59, 1.98, 45.81], [-3.24, 3.89, 45.0], [-4.07, 1.5, 43.23], [-1.59, 1.98, 41.46], [-3.24, 3.89, 40.65], [-1.59, 1.98, 38.75], [-3.24, 3.89, 37.94], [-4.07, 1.5, 36.17], [-1.61, 1.97, 34.38], [-3.24, 3.89, 33.68], [-5.72, 3.41, 52.67], [-5.72, -3.28, 52.08], [-6.55, -5.67, 50.25], [-5.72, 3.41, 48.52], [-5.72, -3.28, 47.71], [-5.72, 3.41, 45.81], [-5.72, -3.28, 45.0], [-6.55, -5.67, 43.23], [-5.72, 3.41, 41.46], [-5.72, -3.28, 40.65], [-5.72, 3.41, 38.75], [-5.72, -3.28, 37.93], [-6.55, -5.67, 36.18], [-5.72, 3.43, 34.38], [-5.76, -3.3, 33.68], [-4.9, -0.89, 52.67], [-6.55, 1.02, 52.08], [-7.37, -1.37, 50.25], [-4.9, -0.89, 48.52], [-6.55, 1.02, 47.71], [-4.9, -0.89, 45.81], [-6.55, 1.02, 45.0], [-7.38, -1.37, 43.23], [-4.9, -0.89, 41.46], [-6.55, 1.02, 40.65], [-4.9, -0.89, 38.75], [-6.55, 1.02, 37.94], [-7.38, -1.37, 36.17], [-4.9, -0.89, 34.35], [-6.55, 1.05, 33.67]], "largest_force_eV_per_A": 0.016}, "run_times": ["structure search with the learned potential PET-MAD and D3 (144 atoms): 113 s on 16 vCPUs (Intel Xeon).", "r²SCAN+rVV10 potentials and edges of a bulk crystal in our DFT code, 2 runs (5 to 6 atoms): 5 to 8 s each on 16 vCPUs (AMD EPYC).", "HSE06 band edges of a bulk crystal in our DFT code, 2 runs (5 to 6 atoms): 8 to 9 s each on 16 vCPUs (AMD EPYC).", "r²SCAN+rVV10 relaxation of a slab in our DFT code, 3 runs (60 to 144 atoms): 35 to 548 s each on 16 vCPUs (AMD EPYC).", "r²SCAN+rVV10 single point of a slab in our DFT code, 3 runs (60 to 144 atoms): 81 to 685 s each on 16 vCPUs (AMD EPYC)."]}